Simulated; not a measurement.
{"series": "Competing phases: perovskite CaTiO₃ with 4 Na for Ca and 4 M for Ti in 8 formula units, with its cations in a quasi-random order, stress-free", "what_changes": "M", "about": "These values are gathered from the members' own records, and the series may have further members that aren't given here. A pair of members is compared in the methods that have both. The methods disagree on it if two put it in opposite orders, each by more than any stated margin, and it's otherwise too close to tell if one is within that margin. Signs are counted likewise. A percentage is null where the mean size is within the margin. Agreement between methods doesn't show that they're right.", "quantities": [{"quantity": "its energy over the compounds into which it could split, in meV per formula unit", "methods_and_checks": ["DFT in VASP at 0 K, in small ordered cells, from structures that the learned potential PET-MAD proposed. Each functional has its own relaxations, but for HSE06, which is on the r²SCAN+rVV10 structures. For such cells it has no check against measurements. A doped cell is one arrangement in one shape of cell, either of which can decide the sign of a change."], "members": [{"member": "Nb", "note": "As the cell repeats, its added Na and Nb atoms form an endless network of sites under 4 Å apart. ", "r²SCAN+rVV10": 50.4, "PBEsol": 46.7, "LDA": 44.7, "HSE06": 51.6}, {"member": "Ta", "note": "As the cell repeats, its added Na and Ta atoms form an endless network of sites under 4 Å apart. ", "r²SCAN+rVV10": 59.5, "PBEsol": 56.1, "LDA": 60.1, "HSE06": 50.9}], "agreement": {"margin": 1.5, "all methods": {"on_each_member's_sign": {"agree": 2, "disagree": 0}, "on_each_pair's_order": {"agree": 0, "disagree": 0, "too_close_to_tell": 1}}, "PBEsol against r²SCAN+rVV10": {"on_each_member's_sign": {"agree": 2, "disagree": 0}, "on_each_pair's_order": {"agree": 1, "disagree": 0}, "mean_difference": -3.55, "mean_absolute_difference_as_percent_of_the_mean_size": 6.5, "mean_absolute_difference_in_changes_between_members_as_percent_of_their_mean_size": 3.3}, "LDA against r²SCAN+rVV10": {"on_each_member's_sign": {"agree": 2, "disagree": 0}, "on_each_pair's_order": {"agree": 1, "disagree": 0}, "mean_difference": -2.55, "mean_absolute_difference_as_percent_of_the_mean_size": 5.7, "mean_absolute_difference_in_changes_between_members_as_percent_of_their_mean_size": 69.2}, "HSE06 against r²SCAN+rVV10": {"on_each_member's_sign": {"agree": 2, "disagree": 0}, "on_each_pair's_order": {"agree": 0, "disagree": 0, "too_close_to_tell": 1}, "mean_difference": -3.7, "mean_absolute_difference_as_percent_of_the_mean_size": 8.9, "mean_absolute_difference_in_changes_between_members_as_percent_of_their_mean_size": 107.7}}}]}